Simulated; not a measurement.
{"formula": "MnSbTe3", "space_group": "Pnma", "property": "Bader charges", "method": {"name": "r²SCAN+rVV10, with Bader's analysis of the density", "program": "our DFT code", "known_error": "In our tests on over 100 crystals, our DFT code's and VASP's mean charges of an element differed by 0.01 e in the median, and by about 0.3 e at most, in perchlorates, where our DFT code's match a calculation with all the electrons."}, "notes": ["Sites are numbered by element in the order of the structure's list, and are given only where an element's atoms differ by 0.05 e or more.", "A Bader charge is not an oxidation state: in a salt it's usually smaller, and in an alloy it also counts how the atoms share the space.", "Our own script averages the atoms' charges, and gives any maximum of the density on a bond between two like atoms of a non-metal or metalloid to those atoms.", "Electrons between the atoms, as in an electride, count as an atom's unless the density has a maximum there.", "The values leave out spin–orbit coupling.", "The remaining notes are on the crystal's structure and ground state.", "r²SCAN+rVV10 can give a metal moments that are too large, or that the real one lacks, and can choose the wrong order."], "structure": {"cell": {"a": 10.054, "b": 4.141, "c": 14.185}, "sites": [["Mn", "4c", 0.1572, 0.25, 0.0411], ["Sb", "4c", 0.0273, 0.25, 0.6478], ["Te", "4c", 0.1679, 0.25, 0.4706], ["Te", "4c", 0.2889, 0.25, 0.2115], ["Te", "4c", 0.4967, 0.25, 0.6126]], "relaxed_in": "r²SCAN+rVV10", "starting_structure": "a guess, made by putting other elements into a known structure and scaling its cell"}, "values": {"mean_charges_e": {"Mn": 0.94, "Sb": 0.58, "Te": -0.51}, "charges_of_unlike_sites_e": {"Te1": -0.53, "Te2": -0.4, "Te3": -0.59}, "mean_basin_volumes_Å3": {"Mn": 13.2, "Sb": 27.3, "Te": 35.7}}, "ground_state": {"method": "r²SCAN+rVV10", "program": "our DFT code", "energy_above_hull_meV_per_atom": 25, "magnetic_order": "ferromagnetic"}, "run_times": {"this_property": ["Our DFT code, r²SCAN+rVV10 single point with Bader charges (20 atoms, 168 k-points, spin-polarised): 2.1 min on 16 vCPUs (AMD EPYC)."]}}